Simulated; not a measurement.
{"formula": "LaMn2GeC", "space_group": "Cmcm", "property": "a calculation that gave no result", "of": {"calculation": "magnetocrystalline anisotropy", "settings": {"functional": "r2SCAN", "self-consistent": false}}, "method": {"name": "magnetocrystalline anisotropy, for the crystal as relaxed in r²SCAN", "program": "dft"}, "notes": ["The remaining notes are on the crystal's structure and ground state.", "r²SCAN can give a metal moments that are too large, or that the real one lacks, and can choose the wrong order."], "structure": {"cell": {"a": 3.897, "b": 11.485, "c": 7.539}, "sites": [["La", "4c", 0, 0.4561, 0.25], ["Mn", "8f", 0, 0.1639, 0.0542], ["Ge", "4c", 0, 0.7327, 0.25], ["C", "4a", 0, 0, 0]], "relaxed_in": "r²SCAN", "starting_structure": "a guess, made by putting other elements into a structure that a learned potential had relaxed, and scaling its cell"}, "ground_state": {"method": "r²SCAN", "program": "dft", "energy_above_hull_meV_per_atom": 59, "magnetic_order": "antiferromagnetic"}, "notes_on_the_results": {"notes": ["The anisotropy is not settled, since the spins' response to spin–orbit coupling comes out unstable. An unstable response may be the method's fault, or the calculated collinear order may be no minimum."]}, "run_times": {"this_calculation": ["r²SCAN single point with force-theorem magnetic anisotropy, stopped by an error, 3 runs (10 atoms, 300 k-points, spin-polarised): 88 s to 3.0 min each on 16 vCPUs (Intel Xeon), summing to 6.6 min."]}}